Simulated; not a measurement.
{"formula": "PoCl", "space_group": "C2/m", "property": "band gap", "method": {"name": "HSE06, without phonons or spin–orbit coupling, but for the values that name the coupling", "program": "dft", "known_error": "We have no test against measurement on compounds of Po or At, and in our tests on 56 of Tl, Pb or Bi, HSE06 without spin–orbit coupling missed the measured gap by 0.5 eV on average, and was usually too wide."}, "notes": ["HSE06's band edges were sought on its k-mesh, at points where the ground state's bands lie at or near their edges, and where its own levels pointed to a narrower gap. So a place that symmetry doesn't fix is usually taken from those bands, and is only rough.", "The change that spin–orbit coupling makes to the gap is from HSE06 made self-consistent with it.", "In our tests on 16 gaps under 4 eV, HSE06 with the coupling was 0.2 eV narrower than measured on average, and it can be 1 eV narrower in an ionic crystal.", "Coordinates of k are in the reciprocal axes of the conventional cell.", "The remaining notes are on the crystal's structure and ground state.", "Nearly all the compounds of Po from which the hull is built are copies of like elements' compounds, so a missing competing phase is likelier than usual.", "The ground state's two gaps alone don't show whether spin–orbit coupling has inverted the bands."], "caution": "Some of these results are doubtful; see the notes after them.", "structure": {"cell": {"a": 13.65, "b": 4.249, "c": 10.244, "beta": 124.6}, "sites": [["Po", "4i", 0.0702, 0, 0.345], ["Po", "4i", 0.2994, 0, 0.7124], ["Cl", "4i", 0.1084, 0, 0.9453], ["Cl", "4i", 0.363, 0, 0.3198]], "relaxed_in": "r²SCAN+rVV10", "starting_structure": "a guess, made by putting other elements into another crystal's structure, with its cell estimated from like compounds, by learned potentials and a fit to DFT's volumes"}, "values": {"band_gap_eV": 1.01, "gap_type": "indirect, but nearly direct", "valence_top_at": "near k = (0.61, 0.14, 0.21)", "conduction_bottom_at": "zone-boundary point k = (1, 0, 0)", "least_direct_gap_eV": 1.02, "least_direct_gap_at": "zone-boundary point k = (1, 0, 0)", "band_gap_with_spin_orbit_eV": 0.79, "gap_type_with_spin_orbit": "direct, or nearly so", "least_direct_gap_with_spin_orbit_eV": 0.79}, "ground_state": {"method": "r²SCAN+rVV10", "program": "dft", "energy_above_hull_meV_per_atom": 19, "band_gap_eV": 0.63, "band_gap_with_spin_orbit_eV": 0.57, "magnetic_order": "none"}, "notes_on_the_results": {"notes": ["At their nearest, the two edges' k-points lie 0.28 Å⁻¹ apart.", "In so narrow a gap the coupling may have inverted the bands, which this calculation doesn't check."]}, "run_times": {"this_property": ["HSE06 single point with band energies, 3 runs (8 atoms): from 18 s (30 k-points, bands at 6 k-points) to 40 s (81 k-points, bands at 7 k-points) on 16 vCPUs (AMD EPYC), summing to 85 s.", "HSE06+SOC single point with band energies (8 atoms, 54 k-points, bands at 4 k-points): 3.8 min on 32 vCPUs (AMD EPYC).", "Together these used 2.4 vCPU-hours."]}}